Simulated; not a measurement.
{"material": "I4/mcm CoSn₂(110) on P-3m1 BaMg₂As₂(0001)", "family": "metals on semiconductors and insulators", "design": {"substrate": "BaMg2As2", "film": "CoSn2", "fit": 1}, "method": "One abrupt interface between two stoichiometric slabs in vacuum, at 0 K, with the film strained to the substrate. Indices are on the axes of each space group's standard setting. Each crystal was relaxed beforehand in r²SCAN+rVV10 in VASP. The learned potential PET-MAD ranked its faces and endings, and with D3 chose the arrangement, and but for magnetic metals and some other magnets set the film's thinning and inner displacements and each slab's far face, which DFT holds as they are. r²SCAN+rVV10 in our DFT code (PAW, 480 eV, dipole correction) relaxed up to 6 Å on each side of the interface, and the same atoms of each slab alone, for up to three pairs of endings. The values are those of the pair with the highest work of separation less the cost of its two cuts, which is the potential's less what the bare slabs gain in DFT. Band edges are those of the unstrained bulk crystals in HSE06, plus any spin–orbit shift from r²SCAN in VASP, lined up by the atoms' potentials in each slab's middle, and followed to the interface along any field there.", "check_against_measurements": {"summary": "The barriers were compared with published measurements on 249 pairs, whatever face was measured and with a pair's two barriers related by its measured gap, and were 0.45 eV off for electrons and 0.53 for holes (root mean square), with the largest misses on wide gaps. Their differences between two substrates under one metal beat predicting none, though for electrons only narrowly without the gaps of over 5 eV, but those between two metals on one substrate didn't: they were 0.44 eV off against 0.38, though 70% of those measured at 0.2 eV or more had the right sign. The works were compared with those of 62 pairs, mostly from liquid drops on ceramics or glass and then raised by 28% (the median by which the solid metals' calculated surface energies exceed their liquids' measured surface tensions), and were 0.76 J/m² too high on average, most of all on nitrides, SiC and diamond, and their differences were worse than predicting none (1.04 against 0.54 J/m²). The dipole is unchecked. Where two metals' barriers were calculated to differ by 0.65 eV or more, the measured difference was typically a third of that, so a ranking of metals is the calculation's, and may not hold in real contacts. The 25 electron barriers that were calculated at 0.6 eV or less, with 1.5 eV or more for holes, were 0.5 eV too low on average. About a fifth of the library was added after this comparison: most of its magnets, ordered alloys and semimetals, every crystal of over 24 atoms, and those with Pr, Nd or a noble gas. Eleven electron barriers with those metals, seven of them Cr's, were then 0.77 eV off, or 0.43 without Cr on BN, which was 2.2 eV too low. Three more were stopped unfinished.", "properties": {"electron barrier": {"bar": "missed, with an error in a change of substrate of 0.63 eV, against a bar of 0.40 and 1.31 for predicting no change", "least_change_taken_as_resolved": "0.65 eV"}, "hole barrier": {"bar": "missed, with an error in a change of substrate of 0.80 eV, against a bar of 0.40 and 1.71 for predicting no change", "least_change_taken_as_resolved": "0.8 eV"}}, "failed": {"a barrier's change between two metals on one substrate": "an error of 0.44 eV, against a bar of 0.40 and 0.38 for predicting no change", "work of separation": "an error in a change of 1.04 J/m², against a bar of 0.45 and 0.54 for predicting no change"}}, "known_limit": "Against measurements of liquid metals on crystals with a gap, this method's works of separation did worse than predicting no change. They are those of ideal, clean faces, and can be many times the measured ones, above all on diamond, SiC and nitrides.", "warnings": ["Nothing tests how far the two crystals would react in time, or whether this interface could be grown. Other faces, endings or oxygen contents can give very different values."], "caution": "Some of these results are doubtful; see the notes after them.", "substrate": {"formula": "BaMg2As2", "space_group": "P-3m1", "lattice_lengths_A": [4.468, 4.468, 7.729], "face": "(0001)", "cells_in_the_ending": 1, "outer_planes_before_relaxing": "Mg, As at 0.8 Å, Ba at 2.9 Å", "on_the_relaxed_bare_face": "each element's outermost atom lies at a depth of 0.0 Å for Mg, 0.6 Å for As and 2.8 Å for Ba", "hse06_gap_eV": 1.57, "r2scan_rvv10_gap_without_spin_orbit_coupling_eV": 1.4, "spin_orbit_coupling_included": true, "bare_ionisation_energy_eV": 4.26, "bare_electron_affinity_eV": 2.69}, "film": {"formula": "CoSn2", "space_group": "I4/mcm", "lattice_lengths_A": [6.29, 6.29, 5.416], "face": "(110)", "cells_in_the_ending": 1, "outer_planes_before_relaxing": "Sn, Co₂ at 0.7 Å, Sn at 1.5 Å, Sn₂ at 3.0 Å", "on_the_relaxed_bare_face": "each element's outermost atom lies at a depth of 0.0 Å for Sn and 1.1 Å for Co", "note": "The lattice lengths are the unstrained crystal's, and the bare levels the strained film's.", "bare_work_function_eV": 4.53}, "fit": "3 cells of CoSn₂(110) on 4 of BaMg₂As₂(0001), with [1-13] along [11-20], in 69.2 Å² and 114 atoms; the film is strained by +0.5% and −4.7% in the plane and +1.6% along its normal", "values": {"electron_barrier_eV": 0.94, "hole_barrier_eV": 0.63, "work_of_separation_J_per_m2": 1.01, "shortest_distance_across_A": 2.56, "interface_dipole_eV": 0.91}, "standard_errors": {}, "definitions": {"electron_barrier_eV": "The substrate's conduction edge less the Fermi level.", "hole_barrier_eV": "The Fermi level less the substrate's valence edge.", "work_of_separation_J_per_m2": "The energy to part the interface into two relaxed slabs, with the film still strained.", "shortest_distance_across_A": "The shortest distance between an atom of the substrate and one of the film.", "interface_dipole_eV": "How far joining raises the film's levels against the substrate's, from where a common vacuum level puts them."}, "search": ["the learned potential PET-MAD, with D3's dispersion, relaxed 30 placings of 3 pairs of endings, and has a work of separation of 1.08 J/m² for this one", "BaMg₂As₂ ends, before relaxing and in one cell of its face, in Mg, As at 0.8 Å, Ba at 2.9 Å", "CoSn₂ ends, before relaxing and in one cell of its face, in Sn, Co₂ at 0.7 Å, Sn at 1.5 Å, Sn₂ at 3.0 Å"], "other_endings": ["in the same DFT with CoSn₂ ending in Sn, Sn at 1.5 Å, Co₂ at 2.2 Å, Sn at 3.0 Å (the cut goes through a plane of Sn₂, and leaves it partly filled, with Sn), which ranks 0.23 J/m² behind: electron barrier 0.98 eV, hole barrier 0.60 eV, dipole +0.91 eV and work of separation 0.70 J/m², with a bare work function of 4.57 eV for CoSn₂ and Sn–As nearest across (its joined cell's furthest atom, of Sn, moved 1.56 Å; less sure, for a rearranged joined cell and a rearranged bare slab)", "in the same DFT with CoSn₂ ending in Sn₂, Sn at 1.5 Å, Co₂ at 2.2 Å, Sn at 3.0 Å, which ranks 0.38 J/m² behind: electron barrier 1.12 eV, hole barrier 0.46 eV, dipole +0.60 eV and work of separation 0.61 J/m², with a bare work function of 4.41 eV for CoSn₂ and Sn–As nearest across (its joined cell's furthest atom, of Sn, moved 0.79 Å)"], "bonding": "shortest distance across 2.56 Å (Co–Mg, the film's atom first); contacts within 1.17 times their covalent radii and 0.7 Å of both atoms' shortest: Co–Mg 11.6 per nm² at 2.56–3.12 Å, Sn–As 4.3 per nm² at 2.70–2.72 Å, Sn–Mg 11.6 per nm² at 2.96–3.25 Å", "structure": {"cell_A": [[8.936, 0.0, 0.0], [-4.468, 7.739, 0.0], [0.0, 0.0, 50.4]], "symbols": "Mg As Ba As Mg Mg As Ba As Mg Mg As Ba As Mg Mg As Ba As Mg Mg As Ba As Mg Mg As Ba As Mg Mg As Ba As Mg Mg As Ba As Mg Mg As Ba As Mg Mg As Ba As Mg Mg As Ba As Mg Mg As Ba As Mg Sn Sn Sn Co Co Sn Sn Sn Sn Co Co Sn Sn Sn Sn Co Co Sn Sn Sn Sn Co Co Sn Sn Sn Sn Co Co Sn Sn Sn Sn Co Co Sn Sn Sn Sn Co Co Sn Sn Sn Sn Co Co Sn Sn Sn Sn Co Co Sn", "substrate_atoms": 60, "positions_from_the_learned_potential_A": [[2.23, 1.29, 7.68], [-0.0, 2.58, 8.25], [0.0, 0.0, 10.45], [2.23, 1.29, 12.56], [0.0, 2.58, 13.36], [2.23, 1.29, 15.25], [0.0, 2.58, 16.05], [0.0, 0.0, 18.17], [2.23, 1.29, 20.29], [0.0, 2.58, 21.08], [2.23, 1.29, 22.98], [0.0, 2.58, 23.78], [8.92, 0.0, 25.86], [2.21, 1.21, 27.91], [1.21, 3.23, 29.26], [-0.0, 5.16, 7.68], [-2.24, 6.45, 8.25], [-2.23, 3.87, 10.45], [0.0, 5.16, 12.56], [-2.23, 6.45, 13.36], [0.0, 5.16, 15.25], [-2.23, 6.45, 16.05], [-2.23, 3.87, 18.17], [0.0, 5.16, 20.29], [-2.23, 6.45, 21.08], [0.0, 5.16, 22.98], [-2.23, 6.45, 23.78], [-2.2, 3.91, 26.04], [0.16, 5.28, 28.04], [-3.23, 6.84, 29.23], [6.7, 1.29, 7.68], [4.46, 2.58, 8.25], [4.47, 0.0, 10.45], [6.7, 1.29, 12.56], [4.47, 2.58, 13.36], [6.7, 1.29, 15.25], [4.47, 2.58, 16.05], [4.47, 0.0, 18.17], [6.7, 1.29, 20.29], [4.47, 2.58, 21.08], [6.7, 1.29, 22.98], [4.47, 2.58, 23.78], [4.48, 0.01, 25.87], [6.77, 1.32, 27.97], [4.46, 1.58, 29.2], [4.46, 5.16, 7.68], [2.23, 6.45, 8.25], [2.24, 3.87, 10.45], [4.47, 5.16, 12.56], [2.23, 6.45, 13.36], [4.47, 5.16, 15.25], [2.23, 6.45, 16.05], [2.23, 3.87, 18.17], [4.47, 5.16, 20.29], [2.23, 6.45, 21.08], [4.47, 5.16, 22.98], [2.23, 6.45, 23.78], [2.22, 3.83, 25.84], [4.32, 5.07, 27.93], [2.33, 6.6, 28.93], [7.74, 0.34, 42.72], [0.31, 2.96, 42.71], [1.79, 5.52, 41.29], [6.26, 0.36, 40.37], [4.03, 6.81, 40.37], [-0.44, 1.65, 39.71], [1.06, 4.26, 38.19], [2.52, 6.79, 38.19], [-0.44, 1.65, 36.71], [4.02, 6.81, 35.95], [6.26, 0.36, 35.94], [1.78, 5.53, 35.13], [7.69, 0.38, 33.65], [0.32, 2.85, 33.72], [1.79, 5.52, 32.06], [6.0, 0.27, 31.48], [4.0, 6.85, 31.52], [8.11, 1.4, 30.36], [-1.2, 5.5, 42.72], [4.78, 0.38, 42.71], [6.26, 2.94, 41.29], [-2.68, 5.52, 40.37], [-0.44, 4.23, 40.37], [-0.44, 6.81, 39.71], [5.53, 1.68, 38.19], [-1.94, 4.21, 38.19], [-0.44, 6.81, 36.71], [-0.44, 4.23, 35.95], [-2.68, 5.52, 35.94], [6.27, 2.94, 35.12], [-1.15, 5.5, 33.69], [4.69, 0.33, 33.71], [6.27, 2.96, 32.02], [-2.65, 5.57, 31.61], [-0.38, 4.01, 31.56], [-0.51, 6.4, 30.43], [3.27, 2.92, 42.72], [4.78, 5.54, 42.71], [1.79, 0.36, 41.29], [1.79, 2.94, 40.37], [4.03, 1.65, 40.37], [4.02, 4.23, 39.71], [-3.41, 6.84, 38.19], [2.52, 1.63, 38.19], [4.02, 4.23, 36.71], [4.02, 1.65, 35.95], [1.79, 2.94, 35.94], [1.79, 0.36, 35.12], [3.35, 3.04, 33.83], [4.78, 5.56, 33.71], [1.77, 0.41, 31.99], [1.95, 3.0, 31.71], [4.01, 1.81, 31.71], [4.11, 4.36, 30.53]], "relaxed_positions_A": [[2.23, 1.29, 7.68], [-0.0, 2.58, 8.25], [0.0, 0.0, 10.45], [2.23, 1.29, 12.56], [0.0, 2.58, 13.36], [2.23, 1.29, 15.25], [0.0, 2.58, 16.05], [0.0, 0.0, 18.17], [2.23, 1.29, 20.29], [0.0, 2.58, 21.08], [2.23, 1.29, 22.98], [0.0, 2.58, 23.78], [8.93, -0.01, 25.85], [2.21, 1.21, 27.91], [1.14, 3.21, 29.27], [-0.0, 5.16, 7.68], [-2.24, 6.45, 8.25], [-2.23, 3.87, 10.45], [0.0, 5.16, 12.56], [-2.23, 6.45, 13.36], [0.0, 5.16, 15.25], [-2.23, 6.45, 16.05], [-2.23, 3.87, 18.17], [0.0, 5.16, 20.29], [-2.23, 6.45, 21.08], [0.0, 5.16, 22.98], [-2.23, 6.45, 23.78], [-2.2, 3.92, 26.03], [0.15, 5.3, 28.02], [-3.24, 6.86, 29.25], [6.7, 1.29, 7.68], [4.46, 2.58, 8.25], [4.47, 0.0, 10.45], [6.7, 1.29, 12.56], [4.47, 2.58, 13.36], [6.7, 1.29, 15.25], [4.47, 2.58, 16.05], [4.47, 0.0, 18.17], [6.7, 1.29, 20.29], [4.47, 2.58, 21.08], [6.7, 1.29, 22.98], [4.47, 2.58, 23.78], [4.48, 0.02, 25.85], [6.78, 1.32, 27.95], [4.47, 1.56, 29.2], [4.46, 5.16, 7.68], [2.23, 6.45, 8.25], [2.24, 3.87, 10.45], [4.47, 5.16, 12.56], [2.23, 6.45, 13.36], [4.47, 5.16, 15.25], [2.23, 6.45, 16.05], [2.23, 3.87, 18.17], [4.47, 5.16, 20.29], [2.23, 6.45, 21.08], [4.47, 5.16, 22.98], [2.23, 6.45, 23.78], [2.22, 3.83, 25.84], [4.33, 5.06, 27.96], [2.32, 6.6, 28.92], [7.74, 0.35, 42.77], [0.32, 2.97, 42.76], [1.79, 5.53, 41.34], [6.26, 0.37, 40.42], [4.03, 6.82, 40.42], [-0.44, 1.66, 39.75], [1.06, 4.27, 38.24], [2.53, 6.8, 38.24], [-0.44, 1.66, 36.76], [4.03, 6.82, 35.99], [6.26, 0.37, 35.99], [1.78, 5.54, 35.18], [7.69, 0.38, 33.69], [0.34, 2.86, 33.77], [1.79, 5.54, 32.09], [5.95, 0.27, 31.5], [4.0, 6.85, 31.54], [8.04, 1.37, 30.36], [-1.2, 5.51, 42.77], [4.78, 0.39, 42.76], [6.26, 2.95, 41.34], [-2.67, 5.53, 40.42], [-0.44, 4.24, 40.42], [-0.44, 6.82, 39.75], [5.53, 1.69, 38.24], [-1.94, 4.22, 38.24], [-0.44, 6.82, 36.76], [-0.44, 4.24, 35.99], [-2.68, 5.53, 35.99], [6.28, 2.94, 35.17], [-1.16, 5.5, 33.73], [4.69, 0.34, 33.76], [6.29, 2.98, 32.06], [-2.67, 5.59, 31.63], [-0.36, 3.99, 31.62], [-0.52, 6.32, 30.42], [3.27, 2.93, 42.77], [4.78, 5.55, 42.76], [1.79, 0.37, 41.34], [1.8, 2.95, 40.42], [4.03, 1.66, 40.42], [4.03, 4.24, 39.75], [-3.41, 6.85, 38.24], [2.53, 1.64, 38.24], [4.03, 4.24, 36.76], [4.03, 1.66, 35.99], [1.79, 2.95, 35.99], [1.79, 0.37, 35.15], [3.35, 3.05, 33.85], [4.78, 5.58, 33.76], [1.79, 0.44, 32.01], [1.94, 3.03, 31.72], [4.05, 1.82, 31.71], [4.11, 4.35, 30.56]], "largest_force_eV_per_A": 0.028}, "notes_on_the_results": {"warnings": ["The joined cell has rearranged, moving an atom of Mg in BaMg₂As₂ by 1.4 Å, and another search could end elsewhere."]}, "run_times": ["structure search with the learned potential PET-MAD and D3 (114 atoms): 171 s on 16 vCPUs (AMD EPYC).", "r²SCAN+rVV10 potentials and edges of a bulk crystal in our DFT code (5 atoms): 4 s on 16 vCPUs (AMD EPYC).", "HSE06 band edges of a bulk crystal in our DFT code (5 atoms): 6 s on 16 vCPUs (AMD EPYC).", "r²SCAN+rVV10 relaxation of a slab in our DFT code, 7 runs (54 to 114 atoms): 28 to 349 s each on 16 vCPUs (AMD EPYC, Intel Xeon).", "r²SCAN+rVV10 single point of a slab in our DFT code, 7 runs (54 to 114 atoms): 33 to 644 s each on 16 vCPUs (AMD EPYC, Intel Xeon)."]}